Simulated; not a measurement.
{"property": "local vibrational modes of a defect", "host": "SiGe, ordered as zinc blende (the real alloy is random)", "formula": "SiGe", "defect": "an interstitial F paired with an interstitial H", "symbol": "F_i–H_i", "charge": "0", "space_group_of_the_host": "F-43m", "series": ["Local modes of an interstitial H paired with another defect, in SiGe, ordered as zinc blende (the real alloy is random)", "Local modes of F_i–H_i in SiGe, ordered as zinc blende (the real alloy is random), by charge", "Local modes of F_i–H_i(0) across hosts"], "method": "Every value is calculated by DFT, and not measured, in the plane-wave PAW program VASP 6.6.1, and is in the meta-GGA r²SCAN unless it's under another method's name. The cell has 64 sites, on the lattice of r²SCAN in our DFT code, with a shifted 2×2×2 k-mesh, a cutoff of 500 eV and the PAW files F_GW_new, Ge_d, H_GW and Si. Each run began with a rough one in PBEsol. The form and spin that it starts from were the lowest at this charge in HSE06, in a search of many sites, shapes and spins in our DFT code, on an earlier build, in which this charge is stable for some Fermi levels. That leaves out states whose carrier spreads into the host's bands. Such a search misses a lower form in about 4% of cases. r²SCAN relaxed that start, and moved each light atom (H#1 and F#2) by ±0.02 Å along three axes. The other force constants began as the perfect supercell's in r²SCAN, with guessed springs for new bonds. Those that a local mode needs were then calculated, by further moves along it, until at least 95% of it lay along calculated moves. That analysis is by our own code. To compare methods, r²SCAN, the screened hybrid HSE06 and the GGAs PBEsol and RPBE were each set to relax the defect in a cell of 64 sites with one k-point, and to move it there along the highest of those modes, up to three (only the highest of a degenerate set), allowing for a small change in their shape. All keep that one lattice. Each method's own would change its values. A stretch's anharmonic levels solve Schrödinger's equation on r²SCAN's curve along that mode alone. That leaves out its coupling to bends, rotation and the neighbours' own motion, which matters most for H between two atoms or in a strong hydrogen bond. There is no dispersion term, spin–orbit coupling, temperature or zero-point expansion of the lattice.", "lab_check": "For modes of H, r²SCAN passed a check against 43 measured lines, mostly stretches, in Si, Ge, III–V and II–VI compounds and oxides. Taking the anharmonic fundamental where one is given, it was 3.3% off on average and 12% at worst, and its changes between defects in one host were 15% off, with the right sign in all 61 that were over 3%. Ten of those stretches have only a harmonic value, which was 5% too high on average. With the same anharmonic shifts, HSE06 was about 4% off (mostly too high), PBEsol 6% (mostly too low) and RPBE 3%. For modes of heavier atoms, r²SCAN passed a check against 45 measured lines in semiconductors, with none in an oxide. It found no mode for one. Its harmonic values of the rest were 2.0% off on average and 9% at worst, and its changes between defects in one host were 8% off, with the right sign in 269 of the 270 that were over 3%. HSE06 was about 2% off, and PBEsol and RPBE 3 to 4% too low. Over both H and heavier atoms, 45 isotope shifts were 4.6% off. Most of the measured lines were read in abstracts, reviews and tables, and no mode in a gap of the host's bands was among them.", "known_error": "No larger cell was tried in this host. In silicon, a cell of this size with this k-mesh mostly gave wavenumbers up to 3% lower than one of 216 sites, and another structure for H beside Pt or Ag. Harder PAW files at 950 eV changed 115 defects' modes by 0.5% on average and 7% at most. Moving every atom changed three defects' by at most 0.2%. A mode near a band's edge can count as local in one cell and not in another, and one can be missed if it's weakly localised, above all in a gap, or if it lies mostly on a displaced neighbour. Under 1,000 cm⁻¹ HSE06's values, which come from its forces, are now and then rough. ", "definitions": "A local mode here lies outside the perfect crystal's phonon bands (over 1% above their top, or in a gap and 2.5% clear of them), and has at least 30% of its kinetic energy on the light atoms and their neighbours. The defect's other atoms may have modes of their own, which are given apart, and only where they were calculated and lie over 2% above the bands. The point group is that of the atoms within about 3 Å of the defect, to 0.05 Å. Modes that it makes degenerate are given as one, at their mean, since the cell's shape and its k-points can split them, and can lower the point group too. Wavenumbers are harmonic unless they're called anharmonic, and are for each element's commonest isotope. Whether a mode shows in infrared absorption or Raman scattering isn't calculated. A light atom's force constants and own wavenumbers are with every other atom held, along its three principal axes, and aren't lines of a spectrum. Its quartiles are those of the wavenumbers among which its kinetic energy along that axis is shared once all atoms move. Inside the host's bands these are rough, since they rest mostly on the perfect crystal's force constants, and are no sharp lines. A small v is a vacancy.", "notes": ["The perfect host's force constants were calculated with the PAW file Ge_d_GW in place of Ge_d."], "structure_in_r²SCAN": {"shape": "One H lies between the sites, with 1 Ge at 1.58 Å and 1 Si at 1.74 Å. One F lies between the sites, with 1 Si at 1.70 Å. Those two atoms are 3.44 Å apart. Of the host's other atoms, these have drawn apart: Ge–Si from 2.40 to 3.32 Å.", "point_group": "C3v", "atoms_Å": {"H#1": "0.000 0.000 0.000", "F#2": "1.986 -1.983 -1.987", "Ge#3": "-0.911 0.911 0.909", "Si#4": "1.003 -1.002 -1.005", "Si#5": "-2.169 -0.666 2.167", "Si#6": "0.667 2.170 2.167", "Si#7": "-2.169 2.170 -0.669"}, "largest_force_left_eV/Å": 0.006}, "electrons_in_r²SCAN": {"net_spin_μB": 0, "least_gap_within_one_spin_at_the_k_point_eV": 1.41, "energies_of_other_net_spins_above_it_unrelaxed_with_64_sites_and_one_k_point_eV": {"2 μB": 1.34}}, "top_of_the_host's_phonon_bands_in_r²SCAN": "416 cm⁻¹, from the force constants of a perfect cell of 216 sites.", "local_modes": [{"r²SCAN_wavenumber_cm⁻¹": 1986, "degeneracy": 1, "lies": "378% above the host's phonon bands", "motion": "It mainly stretches Ge#3–H#1.", "shares_of_its_kinetic_energy": {"H#1": 0.99}, "moves_for_a_longest_of_1": {"H#1": "0.58 -0.58 -0.58"}, "changes_of_bonds_with_those_moves": {"H#1–Ge#3": 1.01, "H#1–Si#4": -1.0}, "direction_of_H#1's_move": "0° from a ⟨111⟩ direction", "isotopes_in_r²SCAN": [{"change": "D in place of H at H#1", "wavenumber_cm⁻¹": 1410, "shift_cm⁻¹": -576.3, "ratio_of_H's_to_D's": 1.409}], "anharmonic_in_r²SCAN": {"fundamental_cm⁻¹": "not given, as the stretch pulls on the neighbours too hard for one coordinate to describe it, which makes its harmonic value rough too", "change_in_Ge#3–H#1_in_Å_and_energy_in_eV": ["-0.332 1.238", "-0.166 0.242", "0.000 0.000", "0.166 0.179", "0.332 0.726", "0.498 1.882"]}, "by_method_with_64_sites_and_one_k_point_cm⁻¹": {"r²SCAN": 1987, "HSE06": 1998, "PBEsol": 1933, "RPBE": 1953}, "methods'_range_as_%_of_their_mean": 3.3}, {"r²SCAN_wavenumber_cm⁻¹": 611, "degeneracy": 1, "lies": "47% above the host's phonon bands", "motion": "It mainly stretches Si#4–F#2.", "shares_of_its_kinetic_energy": {"F#2": 0.6, "Si#4": 0.38}, "moves_for_a_longest_of_1": {"F#2": "0.58 -0.58 -0.58", "Si#4": "-0.38 0.38 0.38"}, "changes_of_bonds_with_those_moves": {"H#1–Si#4": -0.69, "F#2–Si#4": 1.66}, "direction_of_F#2's_move": "0° from a ⟨111⟩ direction", "isotopes_in_r²SCAN": [{"change": "³⁰Si in place of ²⁸Si at Si#4", "wavenumber_cm⁻¹": 603, "shift_cm⁻¹": -7.8}], "by_method_with_64_sites_and_one_k_point_cm⁻¹": {"r²SCAN": 612, "HSE06": 614, "PBEsol": 567, "RPBE": 555}, "methods'_range_as_%_of_their_mean": 10.1}, {"r²SCAN_wavenumber_cm⁻¹": 476, "degeneracy": 2, "split_in_this_cell_into_cm⁻¹": [480, 473], "lies": "15% above the host's phonon bands", "motion": "H#1 moves across its bonds to Ge#3 and Si#4: a bend, or wag.", "shares_of_its_kinetic_energy": {"H#1": 0.79, "Si#7": 0.06, "Si#5": 0.06, "Si#6": 0.05}, "isotopes_in_r²SCAN": [{"change": "D in place of H at H#1", "no_value": "It then mixes with other modes, or no longer counts as local."}], "by_method_with_64_sites_and_one_k_point_cm⁻¹": {"r²SCAN": 480, "HSE06": 465, "PBEsol": 430, "RPBE": 443}, "methods'_range_as_%_of_their_mean": 11.1}, {"r²SCAN_wavenumber_cm⁻¹": 276, "degeneracy": 2, "split_in_this_cell_into_cm⁻¹": [276, 276], "lies": "in the gap between the host's phonon bands, from 244 to 345 cm⁻¹", "shares_of_its_kinetic_energy": {"F#2": 0.77}}, {"r²SCAN_wavenumber_cm⁻¹": 263, "degeneracy": 1, "lies": "in the gap between the host's phonon bands, from 244 to 345 cm⁻¹", "shares_of_its_kinetic_energy": {"Si#4": 0.4, "F#2": 0.25, "Ge#3": 0.15}, "moves_for_a_longest_of_1": {"H#1": "-0.10 0.07 0.07", "F#2": "0.56 -0.55 -0.55", "Ge#3": "-0.22 0.22 0.22", "Si#4": "0.58 -0.58 -0.58", "Si#5": "-0.05 -0.02 0.05", "Si#6": "0.02 0.05 0.05", "Si#7": "-0.05 0.05 -0.02"}, "changes_of_bonds_with_those_moves": {"H#1–Ge#3": 0.24, "H#1–Si#4": 1.14}, "direction_of_F#2's_move": "0° from a ⟨111⟩ direction", "isotopes_in_r²SCAN": [{"change": "³⁰Si in place of ²⁸Si at Si#4", "wavenumber_cm⁻¹": 260, "shift_cm⁻¹": -3.6}]}], "light_atoms_in_r²SCAN": [{"atom": "H#1", "neighbours_Å": {"Ge#3": 1.577, "Si#4": 1.738}, "angle_between_them_°": 180, "principal_axes": [{"axis": "-0.58 0.58 0.58", "force_constant_eV/Å²": 14.5, "own_wavenumber_cm⁻¹": 1979, "quartiles_cm⁻¹": [1990, 1990, 1990]}, {"axis": "0.75 0.66 0.09", "force_constant_eV/Å²": 0.78, "own_wavenumber_cm⁻¹": 459, "quartiles_cm⁻¹": [480, 480, 480]}, {"axis": "0.33 -0.48 0.81", "force_constant_eV/Å²": 0.75, "own_wavenumber_cm⁻¹": 449, "quartiles_cm⁻¹": [470, 470, 470]}], "harmonic_zero_point_energy_saved_by_D_meV": 52}, {"atom": "F#2", "neighbours_Å": {"Si#4": 1.7}, "principal_axes": [{"axis": "-0.58 0.58 0.58", "force_constant_eV/Å²": 17.5, "own_wavenumber_cm⁻¹": 501, "quartiles_cm⁻¹": [260, 610, 610]}, {"axis": "-0.51 -0.81 0.30", "force_constant_eV/Å²": 4.95, "own_wavenumber_cm⁻¹": 266, "quartiles_cm⁻¹": [280, 280, 280]}, {"axis": "0.64 -0.12 0.76", "force_constant_eV/Å²": 4.93, "own_wavenumber_cm⁻¹": 266, "quartiles_cm⁻¹": [280, 280, 280]}]}], "bonds_by_method_with_64_sites_and_one_k_point_Å": {"H#1–Ge#3": {"r²SCAN": 1.575, "HSE06": 1.57, "PBEsol": 1.589, "RPBE": 1.589}, "F#2–Si#4": {"r²SCAN": 1.701, "HSE06": 1.699, "PBEsol": 1.729, "RPBE": 1.741}}, "host_crystal": {"primitive_cell_Å": ["2.7734 -2.7734 0.0000", "-2.7734 0.0000 -2.7734", "2.7734 2.7734 0.0000"], "supercell_matrices": {"64 sites": [[2, 4, 2], [2, 0, 2], [2, 0, -2]]}}, "run_times": ["r²SCAN relaxation, force constants and local modes, in VASP, in the small cell, on a 2×2×2 k-mesh (66 atoms): 6,996 s on 32 vCPUs (AMD EPYC).", "r²SCAN relaxation and displacements, in VASP, in the small cell (66 atoms): 994 s on 16 vCPUs (AMD EPYC).", "HSE06 relaxation and displacements, in VASP, in the small cell (66 atoms): 3,432 s on 32 vCPUs (AMD EPYC).", "PBEsol relaxation and displacements, in VASP, in the small cell (66 atoms): 580 s on 16 vCPUs (AMD EPYC).", "RPBE relaxation and displacements, in VASP, in the small cell (66 atoms): 535 s on 16 vCPUs (AMD EPYC).", "r²SCAN single point at another spin, in VASP, in the small cell (66 atoms): 305 s on 16 vCPUs (AMD EPYC)."]}